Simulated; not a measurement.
{"reaction": "MoOCl4 + HCOOH → MoO(HCOO)Cl3 + HCl", "what": "Protolysis in the gas: the HCOO of HCOOH takes the place of Cl on Mo, and that leaves with its H.", "abbreviations": {"HCOO": "formate"}, "about": "One reaction of two uncharged molecules in the gas. The first is a precursor for atomic layer or chemical vapour deposition, a fragment of one or the product of its earlier exchanges, and the other a co-reactant, etchant, by-product or radical that it may meet. Such reactions run where doses overlap, and are only analogues of those on a surface. The reaction was listed by rule, so the same pair may react faster in another way, and its molecules may never have been made. Each is taken as a monomer, though some, such as BH3 and many of Al's, dimerise. Formulas show which atoms are joined, and no multiple bonds.", "method": {"program": "PySCF 2.15.1, in Gaussian basis sets with density fitting. Elements beyond Kr have scalar-relativistic core potentials, and lighter ones no relativity.", "search": "The learned potential OrbMol-v2 searched each molecule's shapes, conformers and spins. It sought the path from random guesses with the bonds half made, and by drawing the free molecules together, and followed each saddle down on both sides. Isomers of one complex are taken to interconvert freely.", "structures": "The lowest few forms of each molecule and the lowest path's saddles were relaxed in ωB97X-D3(BJ), in def2-TZVP with def2-SVP on C and H. So were that path's intermediates, and the reactants' complex and the deepest one where the potential binds them by over 34 kJ/mol, in one whole spin. That functional also gave the harmonic vibrations (by finite differences), the dipoles, the Mayer bond orders and the Hirshfeld charges, whose free atoms are spherical, spin-restricted Hartree–Fock ones.", "energies": "Single points on those structures in def2-TZVPD, with no counterpoise correction. ωB97M-V is the main method, and each molecule has the spin that is lowest in it. Open shells are unrestricted, and so is a singlet saddle, pair's complex or molecule with a partly filled d shell, where ωB97X-D3(BJ) finds that lower. Those states were tested for stability only in that functional, from which the others start. The d⁰ molecules of Cr, Ru and Os were tested too, unless a doubt says otherwise, but are taken as open shells only where all four functionals prefer that by 8 kJ/mol or more, since exact exchange favours it. Other singlet molecules are restricted and untested. r²SCAN has no exact exchange, and usually puts barriers too low. Spin–orbit coupling is left out, but for the levels of free O, OH and halogen atoms, which are from separate first-order PBE0 runs in our DFT code.", "CCSD(T)": "On restricted Hartree–Fock orbitals with a frozen core, in def2-TZVPP, plus MP2's change on going to def2-QZVPP. It isn't extrapolated to a complete basis. Transition metals' outer s and p shells, and the d shells of Ga to Br and In to I, are correlated in these valence bases with no counterpoise correction, which overbinds their saddles and complexes (by up to 26 kJ/mol, or 39%, in a few tests in MP2).", "thermal_terms": "Ideal gases at 1 bar, of rigid rotors with unscaled harmonic vibrations, each in one conformer. The entropy of modes under about 100 cm⁻¹ is damped by Grimme's formula. All the methods share these terms.", "rates": "Transition-state theory from the free reactants over each saddle, with Eckart's tunnelling. That is in series with their meeting, as hard spheres 5 Å across, and with the products' parting, by detailed balance with such a meeting (or for a single product, with its falling apart at kT/h). They're forward rates, in the limit of high pressure, with any complex in a steady state. An error of 10 kJ/mol changes one eightfold at 300 °C. The shared entropies' error can be tenfold too, and isn't in the spread."}, "known_errors": ["Against measurements on small molecules, ωB97M-V missed three of our five marks. Its reaction enthalpies are off by 7 kJ/mol on average (8%) in 27 cases with no transition metal, which passed, and by 20 (24%) in 14 with one, which missed. Its 16 rates of abstraction are off threefold on average, which passed. Its 12 other rates are off twentyfold, and their changes between like cases by 106%, which missed. The worst are its only two of transition metals: Ti(NMe2)4 with NH3 is ten million times too slow, for no known reason, and Fe(CO)4 with H2, which changes spin, 20,000 times too fast. Its 20 activation energies are off by 7 kJ/mol (42%), which missed. In that order CCSD(T), which lacks that Ti case, is off by 6%, 16%, elevenfold, eightfold and 21%. Four more cases have no calculated rate. Nearly all the rates are of silanes and germanes, and none is of Mo, W, Ru, Rh or Ir, nor of an exchange between centres, a silylation, an addition to an oxo or a transfer of O.", "In 47 random cases with a rate, most of them small, a separate search from other random starts gave one over ten times higher in 1 (2%), by 300,000 times, and over ten times lower in 2.", "DFT refines only the potential's lowest saddle for a stage, unless that fails. "], "molecules": {"MoOCl4": {"spin": "singlet", "reacting_bonds": ["Mo–Cl 2.27 Å, order 1.09"], "charges_e": ["Mo +0.82"], "dipole_D": 0.01, "symmetry_number": 4}, "HCOOH": {"spin": "singlet", "reacting_bonds": ["H–O 0.97 Å, order 0.95"], "dipole_D": 1.52, "symmetry_number": 1}, "MoO(HCOO)Cl3": {"spin": "singlet", "reacting_bonds": ["Mo–O 2.04 Å, order 0.67; summed over that group's 2 donor atoms, 1.02"], "charges_e": ["Mo +0.86"], "dipole_D": 1.17, "symmetry_number": 1}, "HCl": {"spin": "singlet", "reacting_bonds": ["H–Cl 1.28 Å, order 0.99"], "dipole_D": 1.26, "symmetry_number": 1}}, "reaction_enthalpy_at_298_K_kJ_mol": {"ωB97M-V": -3.5, "PW6B95-D3(BJ)": 4.2, "PBE0-D3(BJ)": 10.1, "r²SCAN-D4": -0.3, "CCSD(T)": -5.1, "range": "15.2 kJ/mol, of values near zero", "signs": "differ"}, "of_which_zero_point_kJ_mol": -10.9, "reaction_entropy_at_298_K_J_mol_K": -21.4, "ωB97M-V_reaction_free_energy_at_1_bar_kJ_mol": {"100 °C": 4.5, "200 °C": 6.5, "300 °C": 8.4, "400 °C": 10.1}, "paths": [{"whole_spin": "singlet", "tries": 192, "path": "The lowest found. A lower one may exist.", "stages": [{"saddle_between": "the reactants' complex and the products' complex, by descents in DFT", "imaginary_mode_cm-1": "36i", "enthalpy_over_the_free_reactants_at_298_K_kJ_mol": {"ωB97M-V": -10.6, "PW6B95-D3(BJ)": -3.9, "PBE0-D3(BJ)": -2.8, "r²SCAN-D4": -8.6, "CCSD(T)": -8.3, "range": "7.8 kJ/mol, of values near zero", "signs": "agree"}, "of_which_zero_point_kJ_mol": -7.4, "entropy_at_298_K_J_mol_K": -148.9, "parting": ["Mo–Cl 4.21 Å, order 0.04", "H–O 1.97 Å, order 0.00"], "forming": ["Mo–O 1.97 Å, order 0.73; summed over that group's 2 donor atoms, 0.86", "H–Cl 1.29 Å, order 0.96"], "charge_on_the_first_reactants_atoms_e": 0.1, "structure_Å": "Mo 0.00 0.00 0.00; Cl -1.88 0.36 -1.21; Cl 0.15 2.21 0.37; Cl 1.20 2.49 -3.18; Cl 2.26 -0.13 0.01; O -0.49 -0.57 1.44; O 0.09 -1.71 -0.97; C 0.46 -1.71 -2.24; H 0.48 -2.71 -2.70; O 0.75 -0.69 -2.83; H 1.08 1.21 -3.25"}], "lowest_complexes_found": [{"what": "the reactants' complex", "enthalpy_over_the_free_reactants_at_298_K_kJ_mol": {"ωB97M-V": -64.6, "PW6B95-D3(BJ)": -59.3, "PBE0-D3(BJ)": -58.6, "r²SCAN-D4": -61.6, "range": "6.0 kJ/mol, 10% of their mean size", "signs": "agree"}, "entropy_at_298_K_J_mol_K": -154.4, "parting": ["Mo–Cl 2.37 Å, order 0.90", "H–O 0.99 Å, order 0.89"], "forming": ["Mo–O 2.40 Å, order 0.23", "H–Cl 2.14 Å, order 0.12"], "charge_on_the_first_reactants_atoms_e": -0.09}]}], "rates": {"°C": [100, 200, 300, 400], "log10_rate_constant_cm3_per_molecule_and_s": {"ωB97M-V": [-12.8, -13.0, -13.0, -13.1], "PW6B95-D3(BJ)": [-13.7, -13.7, -13.7, -13.6], "PBE0-D3(BJ)": [-13.9, -13.8, -13.8, -13.7], "r²SCAN-D4": [-13.1, -13.2, -13.2, -13.2], "CCSD(T)": [-13.1, -13.2, -13.3, -13.2], "range": [1.1, 0.8, 0.8, 0.6]}, "ωB97M-V_log10_chance_per_collision": [-3.3, -3.6, -3.7, -3.7], "ωB97M-V_limited_at_300_°C_by": "a saddle", "ωB97M-V_tunnelling_factor_at_the_highest_saddle": [1.0, 1.0, 1.0, 1.0]}, "doubts": ["Some of these results are doubtful; see the notes after them."], "notes_on_the_results": {"doubts": ["Its highest saddle lies below the free reactants in electronic energy, where transition-state theory overstates the rate. No barrier was sought on the way into the complex before it."]}, "run_times": ["search over shapes, conformers and spins, with the learned potential OrbMol-v2, 4 runs (2 to 9 atoms): 10 to 33 s each on 4 vCPUs (AMD EPYC).", "ωB97X-D3(BJ) relaxations and vibrations, and single points in four functionals, in PySCF, 2 runs (6 to 9 atoms): 326 to 890 s each on 8 vCPUs (AMD EPYC).", "ωB97X-D3(BJ) relaxations and vibrations, and single points in four functionals, in PySCF, 2 runs (2 to 5 atoms): 8 to 63 s each on 4 vCPUs (AMD EPYC).", "search for a reaction's path, with the learned potential OrbMol-v2, 2 runs (11 atoms): 207 to 498 s each on 16 vCPUs (AMD EPYC, Intel Xeon).", "ωB97X-D3(BJ) saddle search and vibrations, and single points in four functionals, in PySCF (11 atoms): 2,340 s on 16 vCPUs (Intel Xeon).", "ωB97X-D3(BJ) relaxation of a complex, its vibrations, and single points in four functionals, in PySCF (11 atoms): 856 s on 16 vCPUs (AMD EPYC).", "CCSD(T) in a triple-zeta basis, and MP2 in that and a quadruple-zeta one, in PySCF (11 atoms): 3,409 s on 32 vCPUs (AMD EPYC).", "CCSD(T) in a triple-zeta basis, and MP2 in that and a quadruple-zeta one, in PySCF (6 atoms): 504 s on 8 vCPUs (AMD EPYC).", "CCSD(T) in a triple-zeta basis, and MP2 in that and a quadruple-zeta one, in PySCF, 2 runs (2 to 5 atoms): 4 to 26 s each on 4 vCPUs (AMD EPYC).", "CCSD(T) in a triple-zeta basis, and MP2 in that and a quadruple-zeta one, in PySCF (9 atoms): 1,812 s on 16 vCPUs (Intel Xeon)."]}